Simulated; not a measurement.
{"material": "P-43m Cu₃NbSe₄(110) on P-4m2 AlGaAs₂(112) [zincblende (110)]", "family": "junctions of semiconductors and insulators", "design": {"substrate": "AlGaAs2", "film": "Cu3NbSe4", "fit": 1}, "method": "One abrupt interface between two stoichiometric slabs in vacuum, at 0 K, with the film strained to the substrate. Indices are on the axes of each space group's standard setting. Each crystal was relaxed beforehand in r²SCAN+rVV10 in VASP. The learned potential PET-MAD ranked its faces and endings, and with D3 chose the arrangement, and but for magnetic metals and some other magnets set the film's thinning and inner displacements and each slab's far face, which DFT holds as they are. r²SCAN+rVV10 in our DFT code (PAW, 480 eV, dipole correction) relaxed up to 6 Å on each side of the interface, and the same atoms of each slab alone, for up to three pairs of endings. The values are those of the pair with the highest work of separation less the cost of its two cuts, which is the potential's less what the bare slabs gain in DFT. That pair's bare film is then compared, by its shape, with a table, made once beforehand, of the substrates that this library's calculations relaxed for the same cut of its face. Here the most like of them lies clearly above the lowest in a cell that tiles this one, of those with no more paired anions. So the film is also started from that lowest slab, strained to fit, and relaxed and run in the same way as the search's. It ends 0.13 J/m² lower, so the work of separation, the film's bare levels and the dipole are that film's. The field that carries the film's band edges to the interface in the joined cell is still fitted with the search's own film. Band edges are those of the unstrained bulk crystals in HSE06, plus any spin–orbit shift, lined up by the atoms' potentials in each slab's middle, and followed to the interface along any field there. The spin–orbit shifts of AlGaAs₂ and Cu₃NbSe₄ are from r²SCAN in VASP.", "check_against_measurements": {"summary": "The valence offsets were compared with published measurements on 103 pairs, whatever face was measured, and the conduction offsets on 40, many of them derived from measured gaps. They were 0.91 and 0.93 eV off (root mean square). Half of the valence offsets were within 0.38 eV, but 19 missed by over 1 eV, and the worst by 3.9 eV. Sorted afterwards, those with a face that is said to be made neutral by a partly filled plane, or with a warning of a field, did no better than predicting no change, and those with a gap of over 6 eV were about 1.2 eV off. The work and the dipole are unchecked. About a fifth of the library was added after this comparison: most of its magnets, ordered alloys and semimetals, every crystal of over 24 atoms, and those with Pr, Nd or a noble gas.", "properties": {"valence offset": {"bar": "missed, with a mean error in a change of 0.92 eV, against a bar of 0.35 and 1.76 for predicting no change", "least_change_taken_as_resolved": "0.95 eV"}, "conduction offset": {"bar": "missed, with a mean error in a change of 0.70 eV, against a bar of 0.35 and 1.42 for predicting no change", "least_change_taken_as_resolved": "0.95 eV"}}}, "warnings": ["AlGaAs₂ is a small ordered cell, which stands for a crystal whose mixed atoms are usually disordered. Its gap and band edges may differ from a random one's by a few tenths of an eV.", "Nothing tests how far the two crystals would react in time, or whether this interface could be grown. Other faces, endings or oxygen contents can give very different values."], "caution": "Some of these results are doubtful; see the notes after them.", "substrate": {"formula": "AlGaAs2", "space_group": "P-4m2", "lattice_lengths_A": [3.996, 3.996, 5.672], "face": "(112)", "cells_in_the_ending": 1, "outer_planes_before_relaxing": "AlGaAs₂, AlGaAs₂ at 2.0 Å", "on_the_relaxed_bare_face": "each element's outermost atom lies at a depth of 0.0 Å for As, 0.7 Å for Ga and 0.7 Å for Al", "hse06_gap_eV": 1.75, "r2scan_rvv10_gap_without_spin_orbit_coupling_eV": 1.46, "spin_orbit_coupling_included": true, "bare_ionisation_energy_eV": 5.47, "bare_electron_affinity_eV": 3.72}, "film": {"formula": "Cu3NbSe4", "space_group": "P-43m", "lattice_lengths_A": [5.622, 5.622, 5.622], "face": "(110)", "cells_in_the_ending": 1, "outer_planes_before_relaxing": "CuSe, CuNbSe₂ at 2.0 Å (the cut goes through a plane of Cu₂Se₂, and leaves it partly filled, with CuSe)", "on_the_relaxed_bare_face": "each element's outermost atom lies at a depth of 0.0 Å for Se, 1.8 Å for Nb and 2.0 Å for Cu", "note": "The lattice lengths are the unstrained crystal's, and the bare levels the strained film's.", "hse06_gap_eV": 2.15, "r2scan_rvv10_gap_without_spin_orbit_coupling_eV": 1.51, "spin_orbit_coupling_included": true, "bare_ionisation_energy_eV": 7.09, "bare_electron_affinity_eV": 4.94}, "fit": "1 cell of Cu₃NbSe₄(110) on 1 of AlGaAs₂(112), with [001] along [1-10], in 45.2 Å² and 92 atoms; the film is strained by +0.7% and +0.5% in the plane and −0.4% along its normal", "values": {"valence_offset_eV": -0.37, "conduction_offset_eV": 0.03, "work_of_separation_J_per_m2": 0.72, "shortest_distance_across_A": 2.31, "interface_dipole_eV": 1.26, "alignment": "between types I and II, as the two conduction edges are nearly level"}, "standard_errors": {}, "definitions": {"valence_offset_eV": "The film's valence edge less the substrate's.", "conduction_offset_eV": "The film's conduction edge less the substrate's.", "work_of_separation_J_per_m2": "The energy to part the interface into two relaxed slabs, with the film still strained.", "shortest_distance_across_A": "The shortest distance between an atom of the substrate and one of the film.", "interface_dipole_eV": "How far joining raises the film's levels against the substrate's, from where a common vacuum level puts them."}, "search": ["the learned potential PET-MAD, with D3's dispersion, relaxed 32 placings, and has a work of separation of 0.83 J/m² for this one, against its own bare slabs", "AlGaAs₂ ends, before relaxing and in one cell of its face, in AlGaAs₂, AlGaAs₂ at 2.0 Å", "Cu₃NbSe₄ ends, before relaxing and in one cell of its face, in CuSe, CuNbSe₂ at 2.0 Å (the cut goes through a plane of Cu₂Se₂, and leaves it partly filled, with CuSe)", "AlGaAs₂'s indices are on its ordered cell's axes, and its (112) is the (110) face of its parent zincblende"], "other_endings": [], "bonding": "shortest distance across 2.31 Å (Cu–As, the film's atom first); contacts within 1.17 times their covalent radii and 0.7 Å of both atoms' shortest: Cu–As 2.2 per nm² at 2.31 Å, Se–Al 2.2 per nm² at 2.53 Å", "structure": {"cell_A": [[5.651, 0.0, 0.0], [0.0, 8.007, 0.0], [0.0, 0.0, 60.48]], "symbols": "As Ga Al As As Ga Al As As Ga Al As As Ga Al As As Ga Al As As Ga Al As As Ga Al As As Ga Al As As Ga Al As As Ga Al As As Ga Al As Se Cu Cu Nb Se Se Se Cu Cu Se Cu Nb Se Se Se Cu Cu Se Cu Nb Se Se Se Cu Cu Se Cu Nb Se Se Se Cu Cu Se Cu Nb Se Se Se Cu Cu Se Cu Nb Se Se Cu Se", "substrate_atoms": 44, "positions_from_the_learned_potential_A": [[4.04, 1.96, 7.22], [5.23, 3.95, 7.91], [5.23, 7.97, 7.89], [4.07, 5.96, 7.23], [1.42, 7.96, 9.46], [2.84, 1.95, 9.38], [2.84, 5.96, 9.35], [1.42, 3.96, 9.48], [4.21, 5.95, 11.43], [5.63, 7.95, 11.47], [5.64, 3.96, 11.47], [4.22, 1.96, 11.45], [1.41, 3.95, 13.45], [2.83, 5.95, 13.45], [2.83, 1.95, 13.45], [1.41, 7.96, 13.46], [4.24, 1.96, 15.45], [0.0, 3.96, 15.46], [0.0, 7.96, 15.46], [4.24, 5.96, 15.46], [1.41, 7.97, 17.46], [2.83, 1.96, 17.46], [2.83, 5.97, 17.46], [1.41, 3.97, 17.46], [4.24, 5.97, 19.46], [0.0, 7.98, 19.46], [0.0, 3.97, 19.46], [4.24, 1.97, 19.46], [1.41, 3.98, 21.46], [2.83, 5.98, 21.46], [2.83, 1.98, 21.46], [1.41, 7.99, 21.46], [4.23, 1.97, 23.46], [5.65, 3.97, 23.46], [5.64, 7.98, 23.44], [4.22, 5.98, 23.47], [1.44, 7.99, 25.42], [2.88, 1.99, 25.53], [2.81, 5.95, 25.48], [1.41, 3.96, 25.47], [4.18, 5.99, 27.49], [5.29, 0.08, 27.03], [5.48, 3.9, 27.33], [4.03, 1.97, 27.71], [1.15, 0.01, 53.26], [2.4, 1.89, 52.78], [5.46, 7.82, 51.24], [2.64, 7.78, 51.3], [4.07, 1.83, 51.16], [4.06, 5.83, 51.3], [1.22, 3.79, 49.3], [2.69, 5.77, 49.31], [2.59, 1.76, 49.25], [1.25, 7.74, 49.28], [5.47, 3.79, 47.31], [2.64, 3.78, 47.31], [4.05, 5.78, 47.3], [4.06, 1.8, 47.31], [1.22, 7.79, 45.34], [2.63, 1.78, 45.33], [2.63, 5.78, 45.32], [1.22, 3.78, 45.31], [5.47, 7.79, 43.35], [2.64, 7.79, 43.34], [4.05, 1.78, 43.34], [4.06, 5.8, 43.35], [1.22, 3.79, 41.38], [2.63, 5.79, 41.37], [2.63, 1.78, 41.36], [1.22, 7.79, 41.35], [5.47, 3.79, 39.38], [2.64, 3.78, 39.38], [4.05, 5.78, 39.38], [4.06, 1.8, 39.39], [1.22, 7.79, 37.42], [2.63, 1.78, 37.4], [2.63, 5.78, 37.4], [1.22, 3.78, 37.39], [5.47, 7.79, 35.42], [2.64, 7.79, 35.42], [4.05, 1.78, 35.42], [4.06, 5.8, 35.42], [1.2, 3.77, 33.46], [2.59, 5.75, 33.48], [2.64, 1.8, 33.45], [1.22, 7.79, 33.43], [5.41, 3.81, 31.5], [2.6, 3.78, 31.45], [4.03, 5.79, 31.52], [4.01, 1.83, 31.47], [2.98, 5.51, 29.4], [1.16, 3.96, 29.46]], "relaxed_positions_A": [[4.04, 1.96, 7.22], [5.23, 3.95, 7.91], [5.23, 7.97, 7.89], [4.07, 5.96, 7.23], [1.42, 7.96, 9.46], [2.84, 1.95, 9.38], [2.84, 5.96, 9.35], [1.42, 3.96, 9.48], [4.21, 5.95, 11.43], [5.63, 7.95, 11.47], [5.64, 3.96, 11.47], [4.22, 1.96, 11.45], [1.41, 3.95, 13.45], [2.83, 5.95, 13.45], [2.83, 1.95, 13.45], [1.41, 7.96, 13.46], [4.24, 1.96, 15.45], [0.0, 3.96, 15.46], [0.0, 7.96, 15.46], [4.24, 5.96, 15.46], [1.41, 7.97, 17.46], [2.83, 1.96, 17.46], [2.83, 5.97, 17.46], [1.41, 3.97, 17.46], [4.24, 5.97, 19.46], [0.0, 7.98, 19.46], [0.0, 3.97, 19.46], [4.24, 1.97, 19.46], [1.41, 3.98, 21.46], [2.83, 5.98, 21.46], [2.83, 1.98, 21.46], [1.41, 7.99, 21.46], [4.23, 1.97, 23.47], [5.64, 3.97, 23.46], [5.64, 7.98, 23.45], [4.22, 5.98, 23.48], [1.44, 7.99, 25.44], [2.88, 1.99, 25.53], [2.81, 5.95, 25.49], [1.41, 3.95, 25.47], [4.2, 5.99, 27.51], [5.3, 0.09, 27.05], [5.47, 3.89, 27.32], [4.02, 1.97, 27.72], [1.14, 0.01, 53.26], [2.39, 1.88, 52.78], [5.45, 7.82, 51.24], [2.63, 7.77, 51.3], [4.06, 1.83, 51.17], [4.05, 5.83, 51.3], [1.21, 3.78, 49.3], [2.68, 5.77, 49.32], [2.58, 1.75, 49.25], [1.24, 7.74, 49.29], [5.46, 3.79, 47.31], [2.63, 3.78, 47.31], [4.04, 5.78, 47.31], [4.05, 1.79, 47.31], [1.21, 7.79, 45.35], [2.62, 1.78, 45.33], [2.62, 5.78, 45.33], [1.21, 3.78, 45.31], [5.46, 7.79, 43.35], [2.63, 7.79, 43.35], [4.04, 1.77, 43.35], [4.05, 5.8, 43.35], [1.21, 3.78, 41.38], [2.62, 5.78, 41.37], [2.62, 1.78, 41.36], [1.21, 7.78, 41.35], [5.46, 3.79, 39.39], [2.63, 3.78, 39.39], [4.04, 5.78, 39.38], [4.05, 1.79, 39.39], [1.21, 7.79, 37.42], [2.62, 1.78, 37.41], [2.62, 5.78, 37.4], [1.21, 3.78, 37.39], [5.46, 7.79, 35.43], [2.63, 7.79, 35.43], [4.04, 1.77, 35.42], [4.05, 5.8, 35.43], [1.2, 3.77, 33.47], [2.59, 5.76, 33.47], [2.63, 1.79, 33.45], [1.21, 7.79, 33.43], [5.42, 3.81, 31.51], [2.6, 3.78, 31.46], [4.03, 5.79, 31.51], [4.02, 1.83, 31.47], [2.97, 5.53, 29.41], [1.19, 3.96, 29.46]], "largest_force_eV_per_A": 0.022}, "notes_on_the_results": {"warnings": ["Cu₃NbSe₄'s bare levels, and so the dipole, are those of its partly filled plane, and may be far from a real surface's. So may the line-up, where the crystals hardly bond.", "Alone, the slab of Cu₃NbSe₄ has rearranged, moving an atom of Cu by 3.9 Å. Its bare levels are that slab's, and the work is measured against it.", "The joined cell is the search's own, and wasn't started again from the lower bare film, so it may not be the lowest. A lower one would have a higher work, and could have another line-up and dipole.", "The comparison with measurements had each search's own bare slabs and joined cell, so it doesn't test a work that is found this way."]}, "run_times": ["structure search with the learned potential PET-MAD and D3 (92 atoms): 173 s on 16 vCPUs (AMD EPYC).", "r²SCAN+rVV10 potentials and edges of a bulk crystal in our DFT code, 2 runs (4 to 8 atoms): 6 to 7 s each on 16 vCPUs (AMD EPYC, Intel Xeon).", "HSE06 band edges of a bulk crystal in our DFT code, 2 runs (4 to 8 atoms): 9 to 23 s each on 16 vCPUs (AMD EPYC).", "r²SCAN+rVV10 relaxation of a slab in our DFT code, 3 runs (44 to 92 atoms): 64 to 247 s each on 16 vCPUs (Intel Xeon).", "r²SCAN+rVV10 single point of a slab in our DFT code, 3 runs (44 to 92 atoms): 58 to 201 s each on 16 vCPUs (AMD EPYC, Intel Xeon).", "r²SCAN+rVV10 relaxation of the film that starts from the table's slab in our DFT code (48 atoms): 215 s on 16 vCPUs (Intel Xeon).", "r²SCAN+rVV10 single point of the film that starts from the table's slab in our DFT code (48 atoms): 75 s on 16 vCPUs (Intel Xeon).", "HSE06 band edges of AlGaAs₂, at listed points and over the zone, in our DFT code (4 atoms): 11 s on 16 vCPUs (AMD EPYC).", "HSE06 band edges of Cu₃NbSe₄, at listed points and over the zone, in our DFT code (8 atoms): 19 s on 16 vCPUs (AMD EPYC)."]}